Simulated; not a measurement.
{"property": "nucleation of a metal on a surface: a small cluster, flat against heaped", "metal": "Ru", "atoms": 6, "substrate": "monolayer 1T-PtSe₂", "series": ["Ru clusters on monolayer 1T-PtSe₂, by the number of atoms", "Clusters of 6 atoms on monolayer 1T-PtSe₂, by the metal", "Clusters of 6 Ru atoms, by the substrate"], "slab": "It's one free-standing layer. Its cell has 48 atoms.", "method": "Plane-wave PAW DFT, with a dipole correction, a 2×2 k-mesh and 0.03 eV of Gaussian smearing, from which the energies are extrapolated to none. r²SCAN+rVV10 (cutoff 570 eV) chose the structures. PBEsol (420 eV) and rev-vdW-DF2 (420 eV) relaxed those again wherever they give a value, with no wider search. Each of these has its own lattice constant. HSE06+D3(BJ) (420 eV) gives single points on r²SCAN+rVV10's structures. In the DFT code each final energy had a search for lower electronic states with collinear spins, which doesn't try every magnetic order. There is no spin–orbit, zero-point or thermal term, and no vibrations were calculated. The free atom is in each method's lowest state, which needn't be the real atom's.", "search": "The learned potentials PET-MAD-S v1.6.0 and PET-OMat-S v1.0.0 (with D3) and a third one relaxed 510 random, grown and altered starts, and any that split or came within 4.3 Å of its periodic image was dropped. r²SCAN+rVV10 at 450 eV on a 1×1 k-mesh shifted off Γ began to relax 25 of their low structures, and went on with 7, of which 3 had the full settings. A potential also chose some of the relaxations' steps, but every structure here ends on DFT's own forces (at most 0.06 eV/Å, or 0.08 in the other relaxed methods). The reacted cluster was relaxed from a structure that another search had found.", "definitions": "A cluster is heaped if an atom sits on top of others, or stands over 1.2 Å above one and clearly further from the slab, so an upright one counts. Any other is called flat, and can be tilted, puckered or even three-dimensional. Either may be a saddle. One under which a bond of the slab has parted counts apart, as reacted. Reactions, alloying and defects weren't searched for. But for their difference, the energies are of the lower of flat and heaped, and a positive binding is a gain.", "known_errors": "This method missed our own marks against measurements. In r²SCAN+rVV10, dimers' binding on metals had a median error of 47% (0.09 eV; always guessing the measured median gives 34%), too strong in 6 of 14, with the right sign in 10 of 11 changes over 0.1 eV. Lone atoms' binding, nearly all on metals, had a median error of 26% (0.53 eV; always guessing the measured median gives 15%), too strong in 21 of 26, with the right sign in 48 of 62 changes over 0.1 eV. Whether the flat cluster of six is the lower gave the observed wetting in 50 of 59 pairs, and wrongly said 'wets' in 9 and 'does not wet' in 0, while guessing that metals alone are wetted gets 50. No nitride, silica or passivated face was among these. A search of twice the effort from another seed, on 25 random pairs of this sort, ended over 0.1 eV lower for 8 of 129 structures and as much higher for 1 (by at most 1.2 eV, or 11% of that one's binding against free atoms). It found 6 forms that the first hadn't, and missed 3. With a denser mesh (and a metal one layer thicker) or a wider sheet, the binding per atom of 12 clusters of four against free atoms moved by at most 0.09 eV (2%). Heaped less flat moved by at most 0.11 eV (10% of its mean size), but for one case whose new search missed the lowest heap, by 2.0 eV.", "doubts": ["Some of these results are doubtful; see the notes after them."], "note": "Its flat form's atoms differ in height by 1.4 Å, so that form isn't a level layer.", "energies_eV": {"heaped less flat, for the whole cluster (positive if flat is lower)": {"r²SCAN+rVV10": -1.65, "PBEsol": -1.76, "rev-vdW-DF2": -1.78, "HSE06+D3(BJ)": -1.27}, "binding per atom, against lone adatoms": {"r²SCAN+rVV10": 1.11, "PBEsol": 1.3, "rev-vdW-DF2": 1.24, "HSE06+D3(BJ)": 0.85}, "binding of the last atom, against a lone adatom": {"r²SCAN+rVV10": 1.97, "PBEsol": 2.5, "rev-vdW-DF2": 2.47}, "energy per atom over the bulk metal": {"r²SCAN+rVV10": 2.53, "PBEsol": 2.5, "rev-vdW-DF2": 2.42}, "binding per atom, against free atoms": {"r²SCAN+rVV10": 4.14, "PBEsol": 5.27, "rev-vdW-DF2": 4.74, "HSE06+D3(BJ)": 3.57}, "binding against two clusters, of 4 and 2 atoms": {"r²SCAN+rVV10": 3.38, "HSE06+D3(BJ)": 2.66}, "binding against two clusters, of 3 and 3 atoms": {"r²SCAN+rVV10": 3.53, "PBEsol": 4.29}}, "agreement_on_the_sign": {"heaped less flat, for the whole cluster (positive if flat is lower)": "all 4 methods agree", "binding per atom, against lone adatoms": "all 4 methods agree"}, "reacted_over_the_lowest_intact_in_r²SCAN+rVV10_eV": -5.51, "structures_in_r²SCAN+rVV10": {"surface_cell_ang": [[14.74, 0.0], [7.37, 12.76]], "flat": {"shape": "three-dimensional", "raised_atoms": 0, "distances_between_neighbours_ang": [2.33, 2.4, 2.47, 2.47, 2.48, 2.54, 2.56, 2.62, 3.25], "each_atom's_nearest_in_the_slab_ang": ["Se 2.64, Se 2.67", "Se 2.29, Se 2.56, Se 2.61", "Se 2.32", "Se 2.36", "Se 2.49", "Se 2.28, Se 2.45"], "heights_over_the_clean_slab's_highest_atom_but_H_ang": [1.95, 1.08, 1.84, 2.45, 1.97, 1.05], "largest_move_of_a_slab_atom_but_H_ang": 0.43, "bader_charge_e": 0.86, "atoms'_Hirshfeld_moments_muB": [1.3, 0.1, 0.5, -0.8, 1.5, -0.1], "moment_of_the_cell_muB": 2.0, "highest_filled_and_lowest_empty_level_on_the_mesh_from_the_vacuum_eV": [-4.54, -4.37], "binding_within_the_cluster_lifted_off_and_frozen_eV": 15.87, "binding_of_that_frozen_cluster_to_the_slab_eV": 7.34, "distance_to_its_periodic_image_ang": 10.2, "atoms_from_its_middle_ang": ["Ru -1.55 0.74 0.22", "Ru -2.11 -1.51 -0.64", "Ru 0.80 -0.28 0.12", "Ru 0.38 2.08 0.72", "Ru -0.01 -2.46 0.25", "Ru 2.50 1.43 -0.67"], "nearest_slab_atoms_ang": ["Se 0.82 2.74 -1.50", "Se -0.44 -0.49 -1.83", "Se 3.03 -0.65 -1.86", "Se 1.05 -3.69 -1.63", "Se -2.62 -3.78 -1.71", "Se -4.35 -0.73 -1.73", "Se 4.72 2.45 -1.70", "Se -2.54 2.42 -1.61", "Pt 3.11 1.39 -3.29", "Pt -2.70 -1.82 -3.27"]}, "heaped": {"shape": "three-dimensional", "raised_atoms": 2, "distances_between_neighbours_ang": [2.21, 2.31, 2.33, 2.33, 2.34, 2.35, 2.61, 2.61, 2.78, 3.26, 3.26], "each_atom's_nearest_in_the_slab_ang": ["Se 4.06", "Se 2.35, Se 2.55, Se 2.60", "Se 4.06", "Se 2.35, Se 2.55, Se 2.59", "Se 2.54", "Se 2.54"], "heights_over_the_clean_slab's_highest_atom_but_H_ang": [3.4, 1.18, 3.41, 1.18, 1.94, 1.94], "largest_move_of_a_slab_atom_but_H_ang": 0.49, "bader_charge_e": 0.78, "atoms'_Hirshfeld_moments_muB": [1.1, 0.0, 1.1, 0.0, -0.7, -0.7], "moment_of_the_cell_muB": 0.5, "work_function_eV": 4.15, "binding_within_the_cluster_lifted_off_and_frozen_eV": 18.12, "binding_of_that_frozen_cluster_to_the_slab_eV": 6.74, "distance_to_its_periodic_image_ang": 11.4, "atoms_from_its_middle_ang": ["Ru 0.24 1.20 1.23", "Ru -0.21 1.72 -0.99", "Ru -0.92 -0.80 1.23", "Ru -1.60 -0.68 -1.00", "Ru 0.69 -1.68 -0.23", "Ru 1.80 0.24 -0.23"], "nearest_slab_atoms_ang": ["Se -0.10 0.06 -2.65", "Se 1.62 -2.98 -2.20", "Se 3.39 0.09 -2.20", "Se -3.72 0.08 -2.17", "Se -1.92 3.19 -2.17", "Se -2.01 -2.94 -2.20", "Se 1.54 3.21 -2.21", "Pt -2.07 -0.98 -3.81", "Pt -0.19 2.29 -3.81"]}, "reacted": {"shape": "three-dimensional", "distances_between_neighbours_ang": [2.51, 2.56, 2.57, 2.61, 2.61, 2.63, 2.75, 2.79, 3.23], "each_atom's_nearest_in_the_slab_ang": ["Se 2.41, Se 2.45, Se 2.64, Pt 2.67, Se 2.74", "Se 2.45, Se 2.46, Pt 2.70, Pt 2.78", "Se 2.42, Se 2.48, Se 2.49, Pt 2.71, Pt 2.77, Se 2.78", "Se 2.37, Se 2.41, Se 2.44", "Se 2.38, Se 2.46, Se 2.51, Se 2.60, Pt 2.66", "Se 2.37, Se 2.39, Se 2.45"], "heights_over_the_clean_slab's_highest_atom_but_H_ang": [-0.16, -0.15, -0.41, -0.41, -0.33, 1.61], "slab_bonds_parted": {"Pt–Se": 9}, "largest_move_of_a_slab_atom_but_H_ang": 1.57, "bader_charge_e": 2.05, "atoms'_Hirshfeld_moments_muB": [0.1, 0.0, 0.0, 0.7, 0.1, 0.6], "moment_of_the_cell_muB": 2.0, "highest_filled_and_lowest_empty_level_on_the_mesh_from_the_vacuum_eV": [-4.74, -4.68], "distance_to_its_periodic_image_ang": 8.5, "atoms_from_its_middle_ang": ["Ru 1.30 1.36 -0.19", "Ru -0.61 -0.68 -0.17", "Ru -1.93 1.44 -0.44", "Ru -3.16 -0.80 -0.43", "Ru 3.07 -0.73 -0.36", "Ru 1.32 -0.59 1.59"], "nearest_slab_atoms_ang": ["Se 1.59 -2.58 0.32", "Se -1.93 -2.68 0.34", "Se 3.12 0.96 1.32", "Se -4.22 1.23 0.32", "Se -3.86 -1.17 -2.74", "Se -0.44 1.10 1.52", "Se -2.12 2.23 -2.78", "Se 3.44 -1.21 -2.79", "Se 5.26 -2.11 -0.06", "Se 1.56 2.11 -2.71", "Pt 5.36 -0.14 -1.58", "Pt 1.13 -0.26 -2.31", "Pt -1.56 -0.18 -2.65", "Pt -0.25 3.28 -1.50", "Se 1.56 4.08 0.03", "Se -2.08 4.18 -0.02", "Pt -3.89 -3.36 -1.39", "Pt 3.51 -3.33 -1.39", "Pt -4.01 3.18 -1.32", "Pt -5.75 -0.05 -1.37", "Se -5.67 -2.19 -0.04", "Pt 3.38 3.09 -1.37", "Pt -0.21 -3.45 -1.33"]}}, "states_in_HSE06+D3(BJ)": {"flat": {"moment_of_the_cell_muB": 2.0, "highest_filled_and_lowest_empty_level_on_the_mesh_from_the_vacuum_eV": [-4.64, -4.15]}, "heaped": {"moment_of_the_cell_muB": 1.0, "work_function_eV": 3.87}, "clean slab": {"band_edges_from_the_vacuum_on_a_3x3_mesh_through_Gamma_eV": [-6.08, -4.12]}, "D3's_part_of_heaped_less_flat_which_can_jump_with_coordination_eV": 0.22}, "lone_adatom": {"binding_against_the_free_atom_eV": {"r²SCAN+rVV10": 3.03, "PBEsol": 3.97, "rev-vdW-DF2": 3.5, "HSE06+D3(BJ)": 2.72}, "in_r²SCAN+rVV10": {"each_atom's_nearest_in_the_slab_ang": ["Se 2.33, Se 2.48, Se 2.48, Pt 2.62"], "heights_over_the_clean_slab's_highest_atom_but_H_ang": [1.05], "largest_move_of_a_slab_atom_but_H_ang": 0.53, "bader_charge_e": 0.35, "atoms'_Hirshfeld_moments_muB": [1.5], "moment_of_the_cell_muB": 2.0, "highest_filled_and_lowest_empty_level_on_the_mesh_from_the_vacuum_eV": [-5.03, -4.59]}}, "free_atom's_unpaired_electrons": {"r²SCAN+rVV10": 4.0, "PBEsol": 4.0, "rev-vdW-DF2": 4.0, "HSE06+D3(BJ)": 4.0}, "bulk_metal_cohesive_energy_eV": {"r²SCAN+rVV10": 6.67, "PBEsol": 7.77, "rev-vdW-DF2": 7.16}, "clean_slab_in_r²SCAN+rVV10": {"band_edges_from_the_vacuum_on_a_3x3_mesh_through_Gamma_eV": [-5.95, -4.36]}, "other_runs": "Those of the lone adatom, the clean slab and the other references are in this pair's record of two atoms, and each smaller cluster's in its own.", "notes_on_the_results": {"doubts": ["With 2, 3, 4, 5 and 6 Ru a reacted structure lies lower in r²SCAN+rVV10, so the intact ones that the energies use are only metastable.", "The program questioned the state or energy of the heaped cluster in HSE06+D3(BJ) (excitonic_instability)."]}, "run_times": ["relaxations with a learned potential, and not DFT, 5 runs (54 atoms): 1 to 32 s each on one shared H100.", "search for a cluster's structures on the learned potential PET-MAD-S v1.6.0 (54 atoms): 318 s on 8 vCPUs (AMD EPYC).", "search for a cluster's structures on the learned potential PET-OMat-S v1.0.0 (54 atoms): 323 s on 8 vCPUs (AMD EPYC).", "r²SCAN+rVV10 points of a first look at a cluster, in the DFT code, 11 runs (54 atoms): 250 to 809 s each on 8 vCPUs (AMD EPYC).", "r²SCAN+rVV10 points of a first look at a cluster (first steps chosen on PET-MAD-S v1.6.0, corrected to them), in the DFT code, 10 runs (54 atoms): 296 to 397 s each on 8 vCPUs (AMD EPYC).", "r²SCAN+rVV10 points of a first look at a cluster (first steps chosen on PET-OMat-S v1.0.0, corrected to them), in the DFT code, 4 runs (54 atoms): 301 to 693 s each on 8 vCPUs (AMD EPYC).", "r²SCAN+rVV10 points that relax a cluster, in the DFT code, 3 runs (54 atoms): 216 to 277 s each on 8 vCPUs (AMD EPYC).", "r²SCAN+rVV10 points that relax a cluster (first steps chosen on PET-OMat-S v1.0.0, corrected to them), in the DFT code (54 atoms): 245 s on 8 vCPUs (AMD EPYC).", "r²SCAN+rVV10 points that relax a cluster (first steps chosen on PET-MAD-S v1.6.0, corrected to them), in the DFT code, 3 runs (54 atoms): 79 to 178 s each on 8 vCPUs (AMD EPYC).", "r²SCAN+rVV10 points that relax a cluster, with the search for lower states, in the DFT code, 2 runs (54 atoms): 1,301 to 2,519 s each on 16 vCPUs (AMD EPYC).", "r²SCAN+rVV10 points that relax a cluster, with the search for lower states (first steps chosen on PET-MAD-S v1.6.0, corrected to them), in the DFT code (54 atoms): 1,055 s on 16 vCPUs (AMD EPYC).", "PBEsol points that relax a cluster, with the search for lower states, in the DFT code (54 atoms): 585 s on 16 vCPUs (Intel Xeon).", "rev-vdW-DF2 points that relax a cluster, with the search for lower states, in the DFT code (54 atoms): 605 s on 16 vCPUs (AMD EPYC).", "HSE06+D3(BJ) single point of a cluster on its slab, with the search for lower states, in the DFT code, 2 runs (54 atoms): 6,442 to 8,586 s each on 32 vCPUs (AMD EPYC 9755, Intel Xeon).", "r²SCAN+rVV10 single points of a cluster lifted off its slab, with the search for lower states, in the DFT code, 2 runs (6 atoms): 446 to 625 s each on 8 vCPUs (AMD EPYC).", "PBEsol points that relax a cluster, with the search for lower states (first steps chosen on PET-MAD-S v1.6.0, corrected to them), in the DFT code (54 atoms): 664 s on 16 vCPUs (Intel Xeon).", "rev-vdW-DF2 points that relax a cluster, with the search for lower states (first steps chosen on PET-MAD-S v1.6.0, corrected to them), in the DFT code (54 atoms): 714 s on 16 vCPUs (Intel Xeon).", "r²SCAN+rVV10 points that relax a cluster, with the search for lower states, in the DFT code (54 atoms): 36 s on one H100."]}